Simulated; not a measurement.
{"formula": "Cu3Al2(SeO3)6", "space_group": "P2_1/c", "property": "effective masses", "method": {"name": "r²SCAN without spin–orbit coupling or phonons, as the bare bands' conductivity masses, averaged over each edge's carriers at 300 K", "program": "The DFT code and BoltzTraP2 26.3.1"}, "notes": ["A carrier's mass is the harmonic mean over directions.", "The distance to the next band is the least at one k-point, among the states within 0.1 eV of the edge.", "The moments are held in their order, which a real crystal may have lost at 300 K. Another order, even of nearly the same energy, can halve or double a heavy mass.", "Values are capped at 50 mₑ. A heavier mass is only rough, and the interpolation's noise can make it far too light.", "Coordinates of k are in the reciprocal axes of the conventional cell.", "The remaining notes are on the crystal's structure and ground state.", "r²SCAN can choose the wrong magnetic order, or give one to a crystal that really has none."], "caution": "Some of these results are doubtful; see the notes after them.", "values": {"electron_mass_mₑ": 47, "electron_masses_by_direction_mₑ": {"along c": 30, "along b": 35, "normal to the bc plane": "over 50"}, "electron_density_of_states_mass_mₑ": 14, "effective_density_of_conduction_states_at_300_K_per_cm3": 1.3e+21, "conduction_bottom_at": "zone-boundary point k = (0, 0.5, 0.5)", "distance_to_the_next_conduction_band_of_its_spin_eV": 0.01, "hole_mass_mₑ": 38, "hole_masses_by_direction_mₑ": {"along b": 26, "normal to the bc plane": 34, "along c": "over 50"}, "hole_density_of_states_mass_mₑ": 11, "effective_density_of_valence_states_at_300_K_per_cm3": 8.9e+20, "valence_top_at": "zone-boundary point k = (0, 0.5, 0.5)", "distance_to_the_next_valence_band_of_its_spin_eV": 0.18}, "structure": {"cell": {"a": 12.123, "b": 8.118, "c": 7.57, "beta": 95.97}, "sites": [["Cu", "2a", 0, 0, 0], ["Cu", "4e", 0.1225, 0.1218, 0.3695], ["Al", "4e", 0.3256, 0.5054, 0.1357], ["Se", "4e", 0.1081, 0.6883, 0.1893], ["Se", "4e", 0.2901, 0.0985, 0.0512], ["Se", "4e", 0.4567, 0.7015, 0.8703], ["O", "4e", 0.0003, 0.2353, 0.9593], ["O", "4e", 0.0172, 0.5334, 0.2443], ["O", "4e", 0.1797, 0.0318, 0.1514], ["O", "4e", 0.1817, 0.594, 0.0409], ["O", "4e", 0.2502, 0.0242, 0.8455], ["O", "4e", 0.2533, 0.1943, 0.5181], ["O", "4e", 0.3689, 0.7226, 0.1999], ["O", "4e", 0.3835, 0.5317, 0.9192], ["O", "4e", 0.4454, 0.1103, 0.7464]], "relaxed_in": "r²SCAN", "starting_structure": "a guess, made by putting other elements into another crystal's structure, and relaxing or resizing it with learned potentials"}, "ground_state": {"method": "r²SCAN", "program": "dft", "energy_above_hull_meV_per_atom": 0, "magnetic_order": "antiferromagnetic"}, "notes_on_the_results": {"notes": ["Electrons, whose edge lies at the zone-boundary point k = (0, 0.5, 0.5): 29.8 mₑ along c, 35.4 along b and 410 normal to the bc plane, with a harmonic mean of 46.7. Their density-of-states mass, with all bands and valleys, is 13.8 mₑ. At the edge's own wavevector, the next band of its spin lies 0.08 eV higher. Among the states within 0.1 eV of the edge, that vertical distance falls to about 0.01 eV.", "Holes, whose edge lies at the zone-boundary point k = (0, 0.5, 0.5): 26.2 mₑ along b, 33.9 normal to the bc plane and 84 along c, with a harmonic mean of 37.6. Their density-of-states mass, with all bands and valleys, is 10.8 mₑ. At the edge's own wavevector, the next band of its spin lies 0.24 eV lower. Among the states within 0.1 eV of the edge, that vertical distance falls to about 0.18 eV.", "HSE06 puts the valence top at Γ, so the holes' masses may differ from these.", "The gap of these bands, 1.14 eV, is well under HSE06's, 3.16, but HSE06 can overstate the gaps of such compounds, so either may be the nearer.", "The remaining notes are on the crystal's structure and ground state.", "Without a U, the gap in r²SCAN of a compound with moments on an open d shell can be several times too narrow."], "on_the_method": {"known_error": "We have no test on magnets or on bands as narrow as its electrons' and holes', whose masses depend strongly on the functional, and whose real carriers often hop as small polarons."}}, "run_times": {"this_property": ["r²SCAN single point with band energies, 6 runs (58 atoms, 60 k-points, spin-polarised): from 1.9 min (bands at 42 k-points) to 5.0 min (bands at 160 k-points) on 16 vCPUs (AMD EPYC), summing to 21 min.", "BoltzTraP2, band interpolation and Boltzmann transport (58 atoms, 18 bands, 57 irreducible k-points): 4 s on 4 vCPUs (AMD EPYC).", "Together these used 5.7 vCPU-hours."]}}